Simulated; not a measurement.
{"material": "I4/mcm Mo₅Si₃(110) on I-42d CdSnAs₂(110)", "family": "metals on semiconductors and insulators", "design": {"substrate": "CdSnAs2", "film": "Mo5Si3", "fit": 1}, "method": "One abrupt interface between two stoichiometric slabs in vacuum, at 0 K, with the film strained to the substrate. Indices are on the axes of each space group's standard setting. Each crystal was relaxed beforehand in r²SCAN+rVV10 in VASP. The learned potential PET-MAD ranked its faces and endings, and with D3 chose the arrangement, and but for magnetic metals and some other magnets set the film's thinning and inner displacements and each slab's far face, which DFT holds as they are. r²SCAN+rVV10 in our DFT code (PAW, 480 eV, dipole correction) relaxed up to 6 Å on each side of the interface, and the same atoms of each slab alone, for up to three pairs of endings. The values are those of the pair with the highest work of separation less the cost of its two cuts, which is the potential's less what the bare slabs gain in DFT. Band edges are those of the unstrained bulk crystals in HSE06, plus any spin–orbit shift from r²SCAN in VASP, lined up by the atoms' potentials in each slab's middle, and followed to the interface along any field there.", "check_against_measurements": {"summary": "The barriers were compared with published measurements on 249 pairs, whatever face was measured and with a pair's two barriers related by its measured gap, and were 0.45 eV off for electrons and 0.53 for holes (root mean square), with the largest misses on wide gaps. Their differences between two substrates under one metal beat predicting none, though for electrons only narrowly without the gaps of over 5 eV, but those between two metals on one substrate didn't: they were 0.44 eV off against 0.38, though 70% of those measured at 0.2 eV or more had the right sign. The works were compared with those of 62 pairs, mostly from liquid drops on ceramics or glass and then raised by 28% (the median by which the solid metals' calculated surface energies exceed their liquids' measured surface tensions), and were 0.76 J/m² too high on average, most of all on nitrides, SiC and diamond, and their differences were worse than predicting none (1.04 against 0.54 J/m²). The dipole is unchecked. Where two metals' barriers were calculated to differ by 0.65 eV or more, the measured difference was typically a third of that, so a ranking of metals is the calculation's, and may not hold in real contacts. The 25 electron barriers that were calculated at 0.6 eV or less, with 1.5 eV or more for holes, were 0.5 eV too low on average. About a fifth of the library was added after this comparison: most of its magnets, ordered alloys and semimetals, every crystal of over 24 atoms, and those with Pr, Nd or a noble gas. Eleven electron barriers with those metals, seven of them Cr's, were then 0.77 eV off, or 0.43 without Cr on BN, which was 2.2 eV too low. Three more were stopped unfinished.", "properties": {"electron barrier": {"bar": "missed, with an error in a change of substrate of 0.63 eV, against a bar of 0.40 and 1.31 for predicting no change", "least_change_taken_as_resolved": "0.65 eV"}, "hole barrier": {"bar": "missed, with an error in a change of substrate of 0.80 eV, against a bar of 0.40 and 1.71 for predicting no change", "least_change_taken_as_resolved": "0.8 eV"}}, "failed": {"a barrier's change between two metals on one substrate": "an error of 0.44 eV, against a bar of 0.40 and 0.38 for predicting no change", "work of separation": "an error in a change of 1.04 J/m², against a bar of 0.45 and 0.54 for predicting no change"}}, "known_limit": "Against measurements of liquid metals on crystals with a gap, this method's works of separation did worse than predicting no change. They are those of ideal, clean faces, and can be many times the measured ones, above all on diamond, SiC and nitrides. Our DFT code often warns that a k-mesh, which is shifted off Γ, lacks the crystal's symmetry. For 107 bulk crystals with that warning, the HSE06 gaps were within 0.1 eV of VASP's. Its effect on the slabs is untested.", "warnings": ["Nothing tests how far the two crystals would react in time, or whether this interface could be grown. Other faces, endings or oxygen contents can give very different values."], "caution": "Some of these results are doubtful; see the notes after them.", "substrate": {"formula": "CdSnAs2", "space_group": "I-42d", "lattice_lengths_A": [6.121, 6.121, 11.989], "face": "(110)", "cells_in_the_ending": 1, "outer_planes_before_relaxing": "CdSnAs₂, CdSnAs₂ at 2.2 Å", "on_the_relaxed_bare_face": "each element's outermost atom lies at a depth of 0.0 Å for As, 0.9 Å for Cd and 0.9 Å for Sn", "hse06_gap_eV": 0.19, "r2scan_rvv10_gap_without_spin_orbit_coupling_eV": 0.05, "spin_orbit_coupling_included": true, "bare_ionisation_energy_eV": 5.1, "bare_electron_affinity_eV": 4.91}, "film": {"formula": "Mo5Si3", "space_group": "I4/mcm", "lattice_lengths_A": [9.634, 9.634, 4.892], "face": "(110)", "cells_in_the_ending": 1, "outer_planes_before_relaxing": "Mo₂Si, Mo₂ at 1.0 Å, Mo₂Si₂ at 2.4 Å", "on_the_relaxed_bare_face": "each element's outermost atom lies at a depth of 0.0 Å for Si and 0.2 Å for Mo", "note": "The lattice lengths are the unstrained crystal's, and the bare levels the strained film's.", "bare_work_function_eV": 4.48}, "fit": "3 cells of Mo₅Si₃(110) on 2 of CdSnAs₂(110), with [1-1-1] along [1-11], in 103.8 Å² and 184 atoms; the film is strained by +3.4% and +0.4% in the plane and −1.3% along its normal", "values": {"electron_barrier_eV": -0.5, "hole_barrier_eV": 0.7, "work_of_separation_J_per_m2": 2.5, "shortest_distance_across_A": 2.5, "interface_dipole_eV": 0.08}, "standard_errors": {"electron_barrier_eV": 0.5, "hole_barrier_eV": 0.5, "interface_dipole_eV": 0.5}, "definitions": {"electron_barrier_eV": "The substrate's conduction edge less the Fermi level.", "hole_barrier_eV": "The Fermi level less the substrate's valence edge.", "work_of_separation_J_per_m2": "The energy to part the interface into two relaxed slabs, with the film still strained.", "shortest_distance_across_A": "The shortest distance between an atom of the substrate and one of the film.", "interface_dipole_eV": "How far joining raises the film's levels against the substrate's, from where a common vacuum level puts them.", "standard_errors": "Rough allowances for tied endings, a field in a slab, charge in r²SCAN's bands or a semimetal's gap on the k-mesh. They aren't statistical, and leave out the method's own error."}, "search": ["the learned potential PET-MAD, with D3's dispersion, relaxed 30 placings of 3 pairs of endings, and has a work of separation of 2.54 J/m² for this one", "CdSnAs₂ ends, before relaxing and in one cell of its face, in CdSnAs₂, CdSnAs₂ at 2.2 Å", "Mo₅Si₃ ends, before relaxing and in one cell of its face, in Mo₂Si, Mo₂ at 1.0 Å, Mo₂Si₂ at 2.4 Å"], "other_endings": ["in the same DFT with Mo₅Si₃ ending in Si, Mo₂Si at 1.0 Å, Mo₂ at 2.0 Å (the cut goes through a plane of Si₂, and leaves it partly filled, with Si), which ranks 0.75 J/m² behind: electron barrier −0.21 eV, hole barrier 0.40 eV, dipole +0.17 eV and work of separation 1.85 J/m², with a bare work function of 4.87 eV for Mo₅Si₃ and Si–As nearest across (its joined cell's furthest atom, of As, moved 1.83 Å; less sure, for charge in r²SCAN's own bands, a negative barrier, a rearranged joined cell and the start of a reaction or of mixing)", "in the same DFT with Mo₅Si₃ ending in Si₂, Mo₂Si at 1.0 Å, Mo₂ at 2.0 Å, which ranks 1.16 J/m² behind: electron barrier −0.41 eV, hole barrier 0.60 eV, dipole +0.41 eV and work of separation 1.36 J/m², with a bare work function of 4.91 eV for Mo₅Si₃ and Si–As nearest across (its joined cell's furthest atom, of As, moved 1.58 Å; less sure, for charge in r²SCAN's own bands, a negative barrier and a rearranged joined cell)"], "bonding": "shortest distance across 2.50 Å (Si–As, the film's atom first); contacts within 1.17 times their covalent radii and 0.7 Å of both atoms' shortest: Si–As 1.9 per nm² at 2.50–2.63 Å, Mo–As 11.6 per nm² at 2.55–2.90 Å, Si–Cd 1.9 per nm² at 2.64–2.66 Å, Mo–Sn 7.7 per nm² at 2.75–3.06 Å, Mo–Cd 2.9 per nm² at 2.90–3.12 Å", "structure": {"cell_A": [[7.394, 0.0, 0.0], [2.741, 14.036, 0.0], [0.0, 0.0, 50.4]], "symbols": "As Cd Sn As As Cd Sn As As Cd Sn As As Cd Sn As As Cd Sn As As Cd Sn As As Cd Sn As As Cd Sn As As Cd Sn As As Cd Sn As As Cd Sn As As Cd Sn As As Cd Sn As As Cd Sn As As Cd Sn As As Cd Sn As As Cd Sn As As Cd Sn As As Cd Sn As As Cd Sn As As Cd Sn As As Cd Sn As Si Si Mo Mo Si Mo Mo Mo Mo Si Si Mo Mo Si Mo Mo Si Si Mo Mo Si Mo Mo Mo Mo Si Si Mo Mo Si Mo Mo Si Si Mo Mo Si Mo Mo Mo Mo Si Si Mo Mo Si Mo Mo Si Si Mo Mo Si Mo Mo Mo Mo Si Si Mo Mo Si Mo Mo Si Si Mo Mo Si Mo Mo Mo Mo Si Si Mo Mo Si Mo Mo Si Si Mo Mo Si Mo Mo Mo Mo Si Si Mo Mo Si Mo Mo", "substrate_atoms": 88, "positions_from_the_learned_potential_A": [[2.46, 6.3, 7.12], [2.22, 3.85, 7.97], [4.64, 7.2, 7.98], [7.24, 2.71, 7.39], [6.32, 6.18, 9.67], [1.46, 6.98, 9.51], [6.2, 3.55, 9.64], [3.75, 2.62, 9.71], [7.42, 2.66, 11.81], [5.05, 7.03, 11.85], [2.51, 3.5, 11.84], [2.56, 6.13, 11.81], [3.74, 2.62, 13.97], [6.23, 3.51, 13.99], [1.37, 7.02, 13.99], [6.29, 6.16, 14.0], [2.6, 6.16, 16.13], [2.53, 3.51, 16.15], [5.07, 7.02, 16.15], [7.43, 2.62, 16.17], [6.27, 6.13, 18.29], [1.37, 7.02, 18.31], [6.23, 3.51, 18.31], [3.76, 2.65, 18.33], [7.46, 2.65, 20.46], [5.07, 7.02, 20.48], [2.53, 3.51, 20.48], [2.57, 6.13, 20.5], [3.74, 2.62, 22.62], [6.23, 3.51, 22.64], [1.37, 7.02, 22.64], [6.29, 6.16, 22.66], [2.59, 6.2, 24.89], [2.56, 3.57, 24.79], [5.08, 6.99, 24.76], [7.47, 2.65, 24.81], [6.51, 6.04, 26.74], [1.58, 7.06, 27.23], [6.19, 3.43, 26.93], [3.69, 2.74, 27.08], [7.31, 2.21, 29.03], [9.79, 13.39, 28.75], [3.35, 3.54, 29.56], [2.33, 6.31, 29.83], [7.53, 13.32, 7.12], [7.29, 10.86, 7.97], [6.97, 0.18, 7.98], [4.92, 9.73, 7.39], [4.0, 13.2, 9.67], [6.53, 14.0, 9.51], [3.87, 10.57, 9.64], [8.81, 9.63, 9.71], [5.09, 9.68, 11.81], [7.38, 0.01, 11.85], [7.58, 10.52, 11.84], [7.63, 13.15, 11.81], [8.8, 9.63, 13.97], [3.9, 10.53, 13.99], [6.44, 14.04, 13.99], [3.97, 13.18, 14.0], [7.66, 13.18, 16.13], [7.6, 10.53, 16.15], [2.74, 14.04, 16.15], [5.11, 9.63, 16.17], [3.94, 13.14, 18.29], [6.44, 14.04, 18.31], [3.9, 10.53, 18.31], [8.83, 9.67, 18.33], [5.13, 9.67, 20.46], [2.74, 14.04, 20.48], [7.6, 10.53, 20.48], [7.64, 13.14, 20.5], [8.8, 9.63, 22.62], [3.9, 10.53, 22.64], [6.44, 14.04, 22.64], [3.97, 13.18, 22.66], [7.62, 13.24, 24.89], [7.56, 10.6, 24.75], [7.36, 0.05, 24.74], [5.13, 9.6, 24.75], [3.98, 13.1, 26.79], [3.72, 0.09, 27.16], [3.7, 10.51, 26.7], [8.64, 9.69, 27.01], [4.83, 9.91, 28.96], [5.36, 7.25, 28.64], [8.34, 10.38, 29.55], [7.2, 13.32, 29.73], [8.99, 8.46, 43.27], [2.37, 6.12, 43.28], [8.14, 4.25, 42.29], [5.55, 3.31, 42.29], [6.07, 6.12, 42.29], [3.79, 5.32, 41.31], [8.35, 6.92, 41.31], [6.45, 4.95, 39.94], [7.23, 2.61, 39.94], [1.68, 4.56, 39.96], [4.61, 2.99, 39.96], [8.39, 6.94, 38.62], [3.74, 5.3, 38.62], [6.07, 6.12, 37.7], [5.51, 3.31, 37.59], [8.17, 4.26, 37.59], [2.37, 6.12, 36.6], [8.99, 8.46, 36.6], [7.4, 6.59, 35.62], [4.74, 5.64, 35.62], [6.86, 3.75, 35.52], [4.53, 2.96, 34.59], [1.78, 4.6, 34.56], [7.23, 2.63, 33.21], [6.45, 4.95, 33.28], [8.31, 6.9, 33.27], [3.82, 5.34, 33.25], [1.73, 4.57, 31.85], [4.58, 2.92, 31.96], [6.77, 3.87, 30.87], [4.75, 5.67, 30.99], [7.31, 6.53, 31.02], [7.44, 13.14, 43.27], [8.21, 10.8, 43.28], [6.59, 8.92, 42.29], [4.0, 7.99, 42.29], [4.52, 10.8, 42.29], [2.23, 10.0, 41.31], [6.8, 11.6, 41.31], [4.9, 9.63, 39.94], [5.68, 7.29, 39.94], [7.52, 9.24, 39.96], [3.06, 7.67, 39.96], [6.84, 11.62, 38.62], [2.19, 9.98, 38.62], [4.52, 10.8, 37.7], [3.96, 7.98, 37.59], [6.62, 8.93, 37.59], [8.21, 10.8, 36.6], [7.43, 13.14, 36.6], [5.85, 11.28, 35.61], [3.19, 10.33, 35.62], [5.28, 8.49, 35.55], [2.97, 7.65, 34.57], [7.61, 9.28, 34.58], [5.67, 7.29, 33.33], [4.92, 9.63, 33.29], [6.76, 11.6, 33.23], [2.28, 10.04, 33.27], [7.6, 9.23, 31.95], [2.97, 7.74, 31.91], [5.33, 8.38, 31.04], [3.33, 10.32, 30.99], [5.93, 11.26, 30.87], [3.15, 3.78, 43.27], [3.92, 1.44, 43.28], [5.04, 13.6, 42.29], [9.84, 12.67, 42.29], [7.62, 1.44, 42.29], [5.34, 0.64, 41.31], [2.5, 2.25, 41.31], [0.61, 0.27, 39.94], [4.13, 11.97, 39.94], [5.97, 13.92, 39.96], [8.91, 12.35, 39.96], [2.55, 2.27, 38.62], [5.29, 0.62, 38.62], [7.62, 1.44, 37.7], [9.8, 12.66, 37.59], [5.06, 13.61, 37.59], [3.92, 1.44, 36.6], [3.14, 3.78, 36.6], [1.54, 1.92, 35.61], [6.29, 0.97, 35.61], [3.73, 13.15, 35.52], [8.81, 12.31, 34.55], [6.05, 13.96, 34.58], [4.14, 11.97, 33.28], [0.59, 0.27, 33.25], [2.45, 2.22, 33.27], [5.38, 0.62, 33.28], [6.04, 14.02, 31.9], [8.84, 12.32, 31.85], [3.84, 13.08, 31.0], [6.21, 0.99, 30.97], [1.52, 1.92, 30.97]], "relaxed_positions_A": [[2.46, 6.3, 7.12], [2.22, 3.85, 7.97], [4.64, 7.2, 7.98], [7.24, 2.71, 7.39], [6.32, 6.18, 9.67], [1.46, 6.98, 9.51], [6.2, 3.55, 9.64], [3.75, 2.62, 9.71], [7.42, 2.66, 11.81], [5.05, 7.03, 11.85], [2.51, 3.5, 11.84], [2.56, 6.13, 11.81], [3.74, 2.62, 13.97], [6.23, 3.51, 13.99], [1.37, 7.02, 13.99], [6.29, 6.16, 14.0], [2.6, 6.16, 16.13], [2.53, 3.51, 16.15], [5.07, 7.02, 16.15], [7.43, 2.62, 16.17], [6.27, 6.13, 18.29], [1.37, 7.02, 18.31], [6.23, 3.51, 18.31], [3.76, 2.65, 18.33], [7.46, 2.65, 20.46], [5.07, 7.02, 20.48], [2.53, 3.51, 20.48], [2.57, 6.13, 20.5], [3.74, 2.62, 22.62], [6.23, 3.51, 22.64], [1.37, 7.02, 22.64], [6.29, 6.16, 22.66], [2.59, 6.19, 24.86], [2.56, 3.54, 24.82], [5.07, 7.0, 24.76], [7.46, 2.65, 24.81], [6.56, 6.06, 26.69], [1.68, 7.06, 27.25], [6.18, 3.46, 26.94], [3.68, 2.76, 27.13], [7.32, 2.21, 29.01], [9.76, 13.23, 28.8], [3.29, 3.56, 29.63], [2.32, 6.28, 29.8], [7.53, 13.32, 7.12], [7.29, 10.86, 7.97], [6.97, 0.18, 7.98], [4.92, 9.73, 7.39], [4.0, 13.2, 9.67], [6.53, 14.0, 9.51], [3.87, 10.57, 9.64], [8.81, 9.63, 9.71], [5.09, 9.68, 11.81], [7.38, 0.01, 11.85], [7.58, 10.52, 11.84], [7.63, 13.15, 11.81], [8.8, 9.63, 13.97], [3.9, 10.53, 13.99], [6.44, 14.04, 13.99], [3.97, 13.18, 14.0], [7.66, 13.18, 16.13], [7.6, 10.53, 16.15], [2.74, 14.04, 16.15], [5.11, 9.63, 16.17], [3.94, 13.14, 18.29], [6.44, 14.04, 18.31], [3.9, 10.53, 18.31], [8.83, 9.67, 18.33], [5.13, 9.67, 20.46], [2.74, 14.04, 20.48], [7.6, 10.53, 20.48], [7.64, 13.14, 20.5], [8.8, 9.63, 22.62], [3.9, 10.53, 22.64], [6.44, 14.04, 22.64], [3.97, 13.18, 22.66], [7.6, 13.25, 24.88], [7.56, 10.6, 24.76], [7.35, 0.06, 24.75], [5.13, 9.6, 24.74], [3.97, 13.13, 26.8], [3.75, 0.1, 27.21], [3.69, 10.52, 26.69], [8.63, 9.69, 27.02], [4.83, 9.93, 28.94], [5.43, 7.23, 28.65], [8.4, 10.34, 29.57], [7.21, 13.3, 29.71], [9.0, 8.46, 43.29], [2.37, 6.12, 43.3], [8.15, 4.24, 42.31], [5.56, 3.31, 42.31], [6.08, 6.12, 42.31], [3.79, 5.32, 41.33], [8.35, 6.92, 41.33], [6.46, 4.95, 39.96], [7.24, 2.61, 39.96], [1.68, 4.56, 39.98], [4.62, 2.99, 39.98], [8.4, 6.94, 38.64], [3.74, 5.3, 38.64], [6.07, 6.12, 37.72], [5.52, 3.3, 37.61], [8.17, 4.25, 37.61], [2.37, 6.12, 36.62], [8.99, 8.46, 36.62], [7.41, 6.59, 35.61], [4.73, 5.63, 35.64], [6.87, 3.75, 35.53], [4.52, 2.93, 34.58], [1.8, 4.63, 34.56], [7.26, 2.64, 33.21], [6.45, 4.93, 33.29], [8.31, 6.91, 33.26], [3.85, 5.36, 33.27], [1.69, 4.63, 31.93], [4.58, 2.93, 31.99], [6.78, 3.83, 30.84], [4.76, 5.68, 31.0], [7.25, 6.46, 31.06], [7.45, 13.14, 43.29], [8.22, 10.8, 43.3], [6.6, 8.92, 42.31], [4.01, 7.99, 42.31], [4.52, 10.8, 42.31], [2.24, 9.99, 41.33], [6.8, 11.6, 41.33], [4.91, 9.63, 39.96], [5.68, 7.29, 39.96], [7.53, 9.24, 39.98], [3.07, 7.67, 39.98], [6.85, 11.62, 38.64], [2.19, 9.97, 38.64], [4.52, 10.8, 37.72], [3.97, 7.98, 37.61], [6.62, 8.93, 37.61], [8.22, 10.8, 36.62], [7.44, 13.14, 36.62], [5.86, 11.26, 35.62], [3.18, 10.34, 35.61], [5.29, 8.47, 35.56], [2.97, 7.64, 34.58], [7.63, 9.29, 34.57], [5.71, 7.3, 33.34], [4.93, 9.62, 33.3], [6.73, 11.62, 33.24], [2.32, 10.04, 33.24], [7.61, 9.27, 31.99], [3.01, 7.66, 31.93], [5.34, 8.41, 31.03], [3.37, 10.39, 30.99], [5.96, 11.2, 30.9], [3.16, 3.78, 43.29], [3.93, 1.44, 43.3], [5.05, 13.6, 42.31], [9.85, 12.67, 42.31], [7.63, 1.44, 42.31], [5.34, 0.64, 41.33], [2.51, 2.24, 41.33], [0.62, 0.27, 39.96], [4.13, 11.97, 39.96], [5.97, 13.92, 39.98], [8.91, 12.35, 39.98], [2.56, 2.26, 38.64], [5.3, 0.62, 38.64], [7.62, 1.44, 37.72], [9.81, 12.66, 37.61], [5.07, 13.61, 37.61], [3.93, 1.44, 36.62], [3.15, 3.78, 36.62], [1.57, 1.91, 35.62], [6.29, 0.98, 35.61], [3.74, 13.15, 35.52], [8.79, 12.29, 34.54], [6.08, 13.98, 34.58], [4.16, 11.99, 33.28], [0.57, 0.25, 33.27], [2.44, 2.19, 33.26], [5.38, 0.64, 33.29], [6.03, 14.02, 31.87], [8.85, 12.3, 31.88], [3.83, 13.12, 30.99], [6.25, 1.0, 30.99], [1.52, 1.89, 30.99]], "largest_force_eV_per_A": 0.043}, "notes_on_the_results": {"warnings": ["r²SCAN inverts CdSnAs₂'s bands, at least with spin–orbit coupling, so its shifts are those of its p and s levels at Γ, which were told apart once beforehand. Its edges are less sure for that.", "The Fermi level has reached r²SCAN's own conduction band, whose carriers hold it back, so the barriers are less sure. The edges are read just behind the relaxed atoms.", "A negative barrier's size isn't reliable, since the edges were corrected after the charge had settled, and the k-mesh misses the band's extremum. It means that there is little or no barrier, and that the other is about the gap."]}, "run_times": ["structure search with the learned potential PET-MAD and D3 (184 atoms): 365 s on 16 vCPUs (AMD EPYC).", "r²SCAN+rVV10 potentials and edges of a bulk crystal in our DFT code (8 atoms): 7 s on 16 vCPUs (AMD EPYC).", "HSE06 band edges of a bulk crystal in our DFT code (8 atoms): 13 s on 16 vCPUs (AMD EPYC).", "r²SCAN+rVV10 relaxation of a slab in our DFT code, 7 runs (88 to 184 atoms): 89 to 758 s each on 16 vCPUs (AMD EPYC).", "r²SCAN+rVV10 single point of a slab in our DFT code, 3 runs (184 atoms): 285 to 482 s each on 60 vCPUs (Intel Xeon).", "r²SCAN+rVV10 single point of a slab in our DFT code, 4 runs (88 to 96 atoms): 63 to 197 s each on 16 vCPUs (AMD EPYC)."]}